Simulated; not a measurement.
{"property": "binding of a point defect to a dislocation", "host": "Al", "host_structure": "fcc", "dislocation": "1/2⟨110⟩ edge dislocation", "burgers_vector": "1/2⟨110⟩, 2.84 Å long", "line": "⟨112⟩", "glide_plane": "{111}", "defect": "Bi in place of Al", "series": ["Substitutes for Al, and its vacancy, at the 1/2⟨110⟩ edge dislocation in Al, by defect", "Bi in place of Al at the dislocations of Al, by dislocation", "Substitutional Bi at the 1/2⟨110⟩ edge dislocation in fcc elements, by host"], "definition": "The defect's energy in the perfect crystal less that at its best place found at the core, each over the same cell without it, so that a positive value means attraction. The defect is defined by the atoms added and removed, and may take any shape.", "cell": "A periodic cell of 744 atoms, 9.8 Å long along the line, has two straight dislocations of opposite sign. Each lies 25 Å from the nearest other, and the cell was strained to cancel its mean normal stresses across the line, which leaves shear stresses of up to 0.4 GPa. Like dislocations repeat every 44 Å on a glide plane, which makes a split or spread core narrower than a lone one. One dislocation takes the defect.", "method": "Plane-wave PAW DFT in our DFT code, at 0 K, with no vibrations or spin–orbit coupling. Every run has a cutoff of 330 eV (the middle of its fade, and below the program's default for many elements) and Gaussian smearing of 0.25 eV. PBEsol relaxed the structures, at its own lattice. The values in r²SCAN and RPBE are single points on those, scaled to each one's own volume. Each supercell's energy follows our DFT code's search for lower electronic states, magnetic ones included. The reference is a perfect supercell of 288 atoms with the same length along the line. Forces are under 0.02 eV/Å, with the atoms over 11 Å across the line from the defect held, on a 1×1×2 k-mesh that is shifted by a quarter step. Half-shifted meshes of 2×2×7 and 3×3×7 in the two cells, run from the same moments with no new search, change PBEsol's binding by -0.01 eV, which is added to each method's value. They also decide between places within 0.08 eV.", "search": "At the core the learned potential PET-MAD made 45 relaxations, from unlike sites and from random leaps. DFT relaxed 6 structures: the lowest of those and some sites picked for their strain or bonding. The perfect crystal was searched likewise, with 1 in DFT.", "known_errors": "This kind of calculation narrowly missed its check against measurements. r²SCAN gave 9 of 13 bindings within a factor of 1.5 (median error 18%), while H in Al, N in Fe, O in Ta and Ag in Al were 36 to 70% too weak. Differences between like cases had 13 of 16 signs right, but a median error of 53%, where 50% was allowed. That covers only the hosts Al, Fe, Ni, Cu, Ag, Ta and W. In a test with embedded-atom potentials, this cell bound a vacancy 16% more strongly in Al and 26% more strongly in Cu than a cell over twice as wide. In 5 DFT repeats, a line at least half as long again changed the binding by 0.015 eV (3%) on average. In 11 random cases, a search twice as wide and from another seed changed none by over 0.03 eV (3%). On nine bindings in Al, Cu, Mo and W, eight of them in smaller cells, r²SCAN in VASP differed by 0.012 eV (2%) on average, and by at most 0.035 eV (9%). On 27 in Al, Nb and Ta it differed by 0.029 eV (4%) on average, and most for Fe, whose moments differed too: by 0.12 eV (14%) in Ta, and by 0.23 eV in Nb, where our DFT code found no binding. In 58 tests of r²SCAN, PBEsol and RPBE on small cells, these settings gave forces within 0.5% of those at 600 eV with the default cores.", "binding_energy_eV": {"PBEsol": 0.83, "r²SCAN": 1.03, "RPBE": 0.87}, "agreement": "All find attraction. They span 0.20 eV, or 22% of their mean size.", "by_place": {"about": "PBEsol's binding at each unlike place that it relaxed, on the relaxations' mesh, plus the finer meshes' change of the best place's binding. So the other rows can be 0.1 eV off.", "columns": ["x from the core's middle (Å)", "y", "the clean site's volume (% over the crystal's)", "nearest atoms", "binding (eV)"], "rows": [[-0.9, 1.4, 7.5, "12 Al at 2.89–3.39 Å", 0.83], [2.2, 1.4, 7.9, "13 Al at 2.90–3.59 Å", 0.78], [-2.4, 1.5, 8.0, "13 Al at 2.91–3.57 Å", 0.77], [3.4, -12.7, 0.0, "12 Al at 2.96–3.01 Å", -0.02, "between the dislocations"], [4.6, -0.8, -1.9, "13 Al at 2.83–3.53 Å", -0.12], [3.3, -3.4, -2.4, "12 Al at 2.86–3.11 Å", -0.23]]}, "structures_in_PBEsol": {"about": "Of the main states. Atoms are given in Å from the guest, with z along the line, and at the core y normal to {111}. The crystal's nearest neighbours are 2.84 Å apart. A Löwdin charge depends on its basis, and suits only a comparison of the two places.", "clean_core": {"atoms_unlike_the_crystal's_by_common_neighbour_analysis_in_4.92_ang_of_line": {"hcp": 7, "other": 8}}, "at_the_core": {"ang_from_the_core's_middle": 1.7, "side": "away from the extra half-plane (stretched)", "clean_site's_Voronoi_volume_percent_over_the_crystal's": 7.5, "nearest_atoms": "12 Al at 2.89–3.39 Å", "ang_off_its_site": 0.24, "host_atoms_that_moved_over_0.3_bonds": 0, "Lowdin_charge_e": 0.29, "moment_added_to_the_cell_muB": 0.0, "atoms": ["Bi 0.00 0.00 0.00", "Al 0.01 2.15 -1.93", "Al 0.07 -2.69 -1.07", "Al 1.78 2.18 0.87", "Al -1.75 2.22 0.84", "Al 1.96 -0.10 -2.45", "Al -1.97 -0.08 -2.49", "Al -1.26 -2.56 1.43", "Al -1.78 -0.10 2.65", "Al 1.41 -2.55 1.41", "Al 1.75 -0.12 2.72", "Al 3.38 -0.10 0.08", "Al -3.39 -0.03 0.01", "Al -2.57 -2.46 -1.01", "Al 2.72 -2.51 -1.04", "Al 0.00 2.05 3.25", "Al 3.17 2.20 -1.65", "Al -3.13 2.26 -1.68"]}, "in_the_perfect_crystal": {"nearest_atoms": "12 Al at 2.97–2.99 Å", "ang_off_its_site": 0.0, "host_atoms_that_moved_over_0.3_bonds": 0, "Lowdin_charge_e": 0.32, "moment_added_to_the_cell_muB": 0.0, "atoms": ["Bi 0.00 0.00 0.00", "Al -1.50 0.00 2.56", "Al 1.50 0.00 -2.56", "Al 1.50 0.00 2.57", "Al -1.50 0.01 -2.57", "Al 1.50 -2.43 -0.85", "Al -1.50 -2.44 -0.86", "Al -1.49 2.44 0.86", "Al 2.98 0.00 0.00", "Al 0.00 -2.44 1.72", "Al 1.49 2.44 0.85", "Al 0.00 2.44 -1.72", "Al -2.99 0.00 0.00", "Al 0.00 -2.31 -3.26", "Al 0.00 2.32 3.26", "Al 2.84 -2.32 1.63", "Al -2.84 -2.31 1.63", "Al 2.84 2.32 -1.63", "Al -2.84 2.32 -1.63"]}}, "run_times": ["PBEsol relaxation of the host alone in the dipole's cell, with a search for lower electronic states, in our DFT code (744 atoms): 41 s on one H100.", "a search of a defect's sites and shapes, with the learned potential PET-MAD, 2 runs (288 to 744 atoms): 119 to 217 s each on 16 vCPUs (AMD EPYC, Intel Xeon).", "PBEsol relaxation of the defect in the dipole's cell, with a search for lower electronic states, in our DFT code, 6 runs (744 atoms): 43 to 55 s each on one H100.", "PBEsol single point of the host alone in the dipole's cell, on a finer mesh, in our DFT code (744 atoms): 31 s on one H100.", "PBEsol single point of the defect in the dipole's cell, on a finer mesh, in our DFT code, 3 runs (744 atoms): 32 to 36 s each on one H100.", "r²SCAN single point of the defect in the dipole's cell, with a search for lower electronic states, in our DFT code (744 atoms): 49 s on one H100.", "r²SCAN single point of the host alone in the dipole's cell, with a search for lower electronic states, in our DFT code (744 atoms): 47 s on one H100.", "RPBE single point of the defect in the dipole's cell, with a search for lower electronic states, in our DFT code (744 atoms): 37 s on one H100.", "RPBE single point of the host alone in the dipole's cell, with a search for lower electronic states, in our DFT code (744 atoms): 30 s on one H200.", "PBEsol relaxation of the host alone in the perfect supercell, with a search for lower electronic states, in our DFT code (288 atoms): 209 s on 8 vCPUs (AMD EPYC).", "PBEsol relaxation of the defect in the perfect supercell, with a search for lower electronic states, in our DFT code (288 atoms): 17 s on one H100.", "PBEsol single point of the host alone in the perfect supercell, on a finer mesh, in our DFT code (288 atoms): 161 s on 32 vCPUs (AMD EPYC).", "PBEsol single point of the defect in the perfect supercell, on a finer mesh, in our DFT code (288 atoms): 16 s on one H100.", "r²SCAN single point of the defect in the perfect supercell, with a search for lower electronic states, in our DFT code (288 atoms): 13 s on one H100.", "r²SCAN single point of the host alone in the perfect supercell, with a search for lower electronic states, in our DFT code (288 atoms): 309 s on 8 vCPUs (AMD EPYC).", "RPBE single point of the defect in the perfect supercell, with a search for lower electronic states, in our DFT code (288 atoms): 11 s on one H100.", "RPBE single point of the host alone in the perfect supercell, with a search for lower electronic states, in our DFT code (288 atoms): 231 s on 8 vCPUs (AMD EPYC)."]}